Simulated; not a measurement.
{"series": "Adsorption of the compounds SiX4 on bare rutile SnO₂(110), beyond DFT", "what_changes": "the ligands", "about": "These values are gathered from the members' own records, and the series may have further members that aren't given here. A pair of members is compared in the methods that have both. The methods disagree on it if two put it in opposite orders, each by more than any stated margin, and it's otherwise too close to tell if one is within that margin. Signs are counted likewise. A percentage is null where the mean size is within the margin. Agreement between methods doesn't show that they're right.", "quantities": [{"quantity": "adsorption energy, in eV", "methods_and_checks": ["Plane-wave PAW DFT, with one adsorbate in a periodic slab's cell. A learned potential proposed the poses, r²SCAN+rVV10 relaxed the best, and the other functionals took its lowest structure, which they relaxed again on metals and left as it was elsewhere, so another form may be lower in them. Each value is for the lowest structure found in which the adsorbate stays whole, counted from the clean slab and the free adsorbate, and is negative for binding. A member that reacted in every start, or in effect in its lowest structure, is missing. Reactions weren't searched for and no barrier was calculated, so a member with no remark on a lower product may be only metastable too. Members can also differ in their cell, as each one's coverage shows, and unlike surfaces in their slab's thickness and in how fully they're ended. The methods beyond DFT are single points on r²SCAN+rVV10's structures. The RPA takes the whole slab and PBEsol's orbitals, and rSE adds renormalised single excitations. A CCSD(T)-corrected value is RPA+rSE's on the slab, or failing that r²SCAN+rVV10's, plus CCSD(T)'s difference from it on a capped cluster."], "members": [{"member": "SiH4", "note": "0.8 per nm²; H partly bonded to the surface's Sn at 2.08 Å; the search also met a lower product of a reaction, at -2.98 eV in r²SCAN+rVV10; that product may have a partly filled band, so its energy may depend more than usual on the coverage; in r²SCAN+rVV10 its class is unchecked against measurements; its own record has a doubt; in RPA+rSE its class is unchecked against measurements", "RPA+rSE": -0.49, "RPA": -0.46, "r²SCAN+rVV10": -0.63, "rev-vdW-DF2": -0.51, "RPBE-D3": -0.42, "HSE06-D3": -0.68, "ωB97M-V": -0.65}, {"member": "SiCl4", "note": "0.8 per nm²; Cl partly bonded to the surface's Sn at 2.91 Å; the search also met a lower product of a reaction, at -2.90 eV in r²SCAN+rVV10; in r²SCAN+rVV10 its class is unchecked against measurements; in RPA+rSE its class is unchecked against measurements", "RPA+rSE": -0.8, "RPA": -0.69, "r²SCAN+rVV10": -0.92, "rev-vdW-DF2": -0.7, "RPBE-D3": -0.58, "HSE06-D3": -1.03, "ωB97M-V": -1.01}], "agreement": {"margin": 0.05, "all methods": {"on_each_member's_sign": {"agree": 2, "disagree": 0}, "on_each_pair's_order": {"agree": 1, "disagree": 0}}, "RPA against RPA+rSE": {"on_each_member's_sign": {"agree": 2, "disagree": 0}, "on_each_pair's_order": {"agree": 1, "disagree": 0}, "mean_difference": 0.07, "mean_absolute_difference_as_percent_of_the_mean_size": 10.9, "mean_absolute_difference_in_changes_between_members_as_percent_of_their_mean_size": 25.8}, "r²SCAN+rVV10 against RPA+rSE": {"on_each_member's_sign": {"agree": 2, "disagree": 0}, "on_each_pair's_order": {"agree": 1, "disagree": 0}, "mean_difference": -0.13, "mean_absolute_difference_as_percent_of_the_mean_size": 20.2, "mean_absolute_difference_in_changes_between_members_as_percent_of_their_mean_size": 6.5}, "rev-vdW-DF2 against RPA+rSE": {"on_each_member's_sign": {"agree": 2, "disagree": 0}, "on_each_pair's_order": {"agree": 1, "disagree": 0}, "mean_difference": 0.04, "mean_absolute_difference_as_percent_of_the_mean_size": 9.3, "mean_absolute_difference_in_changes_between_members_as_percent_of_their_mean_size": 38.7}, "RPBE-D3 against RPA+rSE": {"on_each_member's_sign": {"agree": 2, "disagree": 0}, "on_each_pair's_order": {"agree": 1, "disagree": 0}, "mean_difference": 0.145, "mean_absolute_difference_as_percent_of_the_mean_size": 22.5, "mean_absolute_difference_in_changes_between_members_as_percent_of_their_mean_size": 48.4}, "HSE06-D3 against RPA+rSE": {"on_each_member's_sign": {"agree": 2, "disagree": 0}, "on_each_pair's_order": {"agree": 1, "disagree": 0}, "mean_difference": -0.21, "mean_absolute_difference_as_percent_of_the_mean_size": 32.6, "mean_absolute_difference_in_changes_between_members_as_percent_of_their_mean_size": 12.9}, "ωB97M-V against RPA+rSE": {"on_each_member's_sign": {"agree": 2, "disagree": 0}, "on_each_pair's_order": {"agree": 1, "disagree": 0}, "mean_difference": -0.185, "mean_absolute_difference_as_percent_of_the_mean_size": 28.7, "mean_absolute_difference_in_changes_between_members_as_percent_of_their_mean_size": 16.1}}}]}